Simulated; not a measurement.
{"material": "Immm CsO(011) on R-3m CaCN₂(11-20)", "family": "junctions of semiconductors and insulators", "design": {"substrate": "CaCN2", "film": "CsO", "fit": 1}, "method": "One abrupt interface between two stoichiometric slabs in vacuum, at 0 K, with the film strained to the substrate. Indices are on the axes of each space group's standard setting. Each crystal was relaxed beforehand in r²SCAN+rVV10 in VASP. The learned potential PET-MAD ranked its faces and endings, and with D3 chose the arrangement, and but for magnetic metals and some other magnets set the film's thinning and inner displacements and each slab's far face, which DFT holds as they are. r²SCAN+rVV10 in our DFT code (PAW, 480 eV, dipole correction) relaxed up to 6 Å on each side of the interface, and the same atoms of each slab alone, for up to three pairs of endings. The values are those of the pair with the highest work of separation less the cost of its two cuts, which is the potential's less what the bare slabs gain in DFT. Band edges are those of the unstrained bulk crystals in HSE06, plus any spin–orbit shift from r²SCAN in VASP, lined up by the atoms' potentials in each slab's middle, and followed to the interface along any field there.", "check_against_measurements": {"summary": "The valence offsets were compared with published measurements on 103 pairs, whatever face was measured, and the conduction offsets on 40, many of them derived from measured gaps. They were 0.91 and 0.93 eV off (root mean square). Half of the valence offsets were within 0.38 eV, but 19 missed by over 1 eV, and the worst by 3.9 eV. Sorted afterwards, those with a face that is said to be made neutral by a partly filled plane, or with a warning of a field, did no better than predicting no change, and those with a gap of over 6 eV were about 1.2 eV off. The work and the dipole are unchecked. About a fifth of the library was added after this comparison: most of its magnets, ordered alloys and semimetals, every crystal of over 24 atoms, and those with Pr, Nd or a noble gas.", "properties": {"valence offset": {"bar": "missed, with a mean error in a change of 0.92 eV, against a bar of 0.35 and 1.76 for predicting no change", "least_change_taken_as_resolved": "0.95 eV"}, "conduction offset": {"bar": "missed, with a mean error in a change of 0.70 eV, against a bar of 0.35 and 1.42 for predicting no change", "least_change_taken_as_resolved": "0.95 eV"}}}, "known_limit": "Our DFT code often warns that a k-mesh, which is shifted off Γ, lacks the crystal's symmetry. For 107 bulk crystals with that warning, the HSE06 gaps were within 0.1 eV of VASP's. Its effect on the slabs is untested.", "warnings": ["Nothing tests how far the two crystals would react in time, or whether this interface could be grown. Other faces, endings or oxygen contents can give very different values."], "substrate": {"formula": "CaCN2", "space_group": "R-3m", "lattice_lengths_A": [3.667, 3.667, 14.834], "face": "(11-20)", "cells_in_the_ending": 1, "outer_planes_before_relaxing": "CaCN₂, CaCN₂ at 1.8 Å", "on_the_relaxed_bare_face": "each element's outermost atom lies at a depth of 0.0 Å for C, 0.0 Å for N and 0.1 Å for Ca", "hse06_gap_eV": 4.85, "r2scan_rvv10_gap_without_spin_orbit_coupling_eV": 3.92, "spin_orbit_coupling_included": false, "bare_ionisation_energy_eV": 5.18, "bare_electron_affinity_eV": 0.32}, "film": {"formula": "CsO", "space_group": "Immm", "lattice_lengths_A": [4.281, 6.384, 7.485], "face": "(011)", "cells_in_the_ending": 1, "outer_planes_before_relaxing": "Cs, O at 0.6 Å, O at 1.8 Å, Cs at 2.4 Å", "on_the_relaxed_bare_face": "each element's outermost atom lies at a depth of 0.0 Å for Cs and 0.7 Å for O", "note": "The lattice lengths are the unstrained crystal's, and the bare levels the strained film's.", "hse06_gap_eV": 3.23, "r2scan_rvv10_gap_without_spin_orbit_coupling_eV": 2.08, "spin_orbit_coupling_included": true, "bare_ionisation_energy_eV": 2.46, "bare_electron_affinity_eV": -0.77}, "fit": "3 cells of CsO(011) on 2 of CaCN₂(11-20), with [1-11] along [1-10-1], in 62.8 Å² and 128 atoms; the film is strained by +0.5% and −1.1% in the plane and +0.5% along its normal", "values": {"valence_offset_eV": 1.38, "conduction_offset_eV": -0.24, "work_of_separation_J_per_m2": 0.42, "shortest_distance_across_A": 2.3, "interface_dipole_eV": -1.34, "alignment": "straddling (type I), with the lower conduction edge in CsO and the higher valence edge in CsO"}, "standard_errors": {}, "definitions": {"valence_offset_eV": "The film's valence edge less the substrate's.", "conduction_offset_eV": "The film's conduction edge less the substrate's.", "work_of_separation_J_per_m2": "The energy to part the interface into two relaxed slabs, with the film still strained.", "shortest_distance_across_A": "The shortest distance between an atom of the substrate and one of the film.", "interface_dipole_eV": "How far joining raises the film's levels against the substrate's, from where a common vacuum level puts them."}, "search": ["the learned potential PET-MAD, with D3's dispersion, relaxed 32 placings, and has a work of separation of 0.49 J/m² for this one", "CaCN₂ ends, before relaxing and in one cell of its face, in CaCN₂, CaCN₂ at 1.8 Å", "CsO ends, before relaxing and in one cell of its face, in Cs, O at 0.6 Å, O at 1.8 Å, Cs at 2.4 Å"], "other_endings": [], "bonding": "shortest distance across 2.30 Å (O–Ca, the film's atom first); contacts within 1.17 times their covalent radii and 0.7 Å of both atoms' shortest: O–Ca 1.6 per nm² at 2.30 Å, Cs–C 4.8 per nm² at 2.99–3.31 Å, Cs–N 9.6 per nm² at 3.10–3.54 Å, Cs–Ca 1.6 per nm² at 3.62 Å", "structure": {"cell_A": [[5.379, 0.0, 0.0], [0.379, 11.677, 0.0], [0.0, 0.0, 50.4]], "symbols": "Ca C N N Ca C N N Ca C N N Ca C N N Ca C N N Ca C N N Ca C N N Ca C N N Ca C N N Ca C N N Ca C N N Ca C N N Ca C N N Ca C N N Ca C N N Ca C N N Ca C N N Ca C N N Ca C N N Ca C N N Cs O O Cs Cs O O Cs Cs O O Cs Cs O O Cs Cs O O Cs Cs O O Cs Cs O O Cs Cs O O Cs Cs O O Cs Cs O O Cs Cs O O Cs Cs O O Cs", "substrate_atoms": 80, "positions_from_the_learned_potential_A": [[4.14, 2.93, 7.16], [2.71, 0.01, 7.01], [3.74, 0.66, 7.02], [4.55, 5.19, 7.04], [0.01, 0.0, 8.72], [1.45, 2.92, 8.86], [2.56, 3.42, 8.84], [0.33, 2.42, 8.85], [4.13, 2.92, 10.7], [2.69, 0.0, 10.64], [3.82, 0.48, 10.64], [4.44, 5.36, 10.65], [5.38, 0.0, 12.51], [1.44, 2.92, 12.51], [2.57, 3.4, 12.51], [0.31, 2.44, 12.51], [4.13, 2.92, 14.34], [2.69, 0.0, 14.34], [3.82, 0.48, 14.34], [4.44, 5.35, 14.34], [5.38, 0.0, 16.17], [1.44, 2.92, 16.17], [2.57, 3.4, 16.17], [0.31, 2.44, 16.17], [4.13, 2.92, 18.01], [2.69, 0.0, 18.01], [3.82, 0.48, 18.01], [4.44, 5.35, 18.01], [5.75, 11.66, 19.76], [1.42, 2.93, 19.83], [2.53, 3.43, 19.79], [0.3, 2.42, 19.87], [4.04, 2.92, 21.65], [3.02, 11.64, 21.6], [3.75, 0.48, 21.55], [4.44, 5.32, 21.8], [5.3, 0.01, 23.21], [1.2, 2.9, 23.27], [2.26, 3.5, 23.16], [0.16, 2.27, 23.47], [1.64, 8.76, 7.16], [0.21, 5.84, 7.01], [1.24, 6.5, 7.02], [2.05, 11.03, 7.04], [2.89, 5.84, 8.72], [4.32, 8.76, 8.86], [5.44, 9.26, 8.84], [3.21, 8.26, 8.85], [1.63, 8.76, 10.7], [0.19, 5.84, 10.64], [1.32, 6.32, 10.64], [1.94, 11.2, 10.65], [2.88, 5.84, 12.51], [4.32, 8.76, 12.51], [5.45, 9.24, 12.51], [3.19, 8.27, 12.51], [1.63, 8.76, 14.34], [5.57, 5.84, 14.34], [1.32, 6.32, 14.34], [1.94, 11.19, 14.34], [2.88, 5.84, 16.17], [4.32, 8.76, 16.17], [5.45, 9.24, 16.17], [3.19, 8.27, 16.17], [1.63, 8.76, 18.01], [5.57, 5.84, 18.01], [1.32, 6.32, 18.01], [1.94, 11.19, 18.01], [2.87, 5.84, 19.88], [4.3, 8.75, 19.91], [5.43, 9.22, 19.88], [3.16, 8.28, 19.94], [1.57, 8.71, 21.78], [5.57, 5.81, 21.81], [1.31, 6.31, 21.85], [1.91, 11.13, 21.67], [2.91, 5.7, 23.61], [4.16, 8.77, 23.53], [5.2, 9.44, 23.47], [3.15, 8.1, 23.65], [0.56, 6.73, 43.39], [3.4, 7.95, 42.66], [4.33, 8.35, 41.54], [1.73, 9.54, 40.9], [4.48, 8.42, 38.44], [1.9, 9.6, 37.79], [2.79, 10.0, 36.64], [1.87, 7.28, 36.0], [4.6, 6.17, 33.55], [2.02, 7.35, 32.91], [2.9, 7.75, 31.76], [0.32, 8.92, 31.12], [3.04, 7.62, 28.45], [0.45, 8.93, 28.14], [1.4, 9.49, 27.14], [0.56, 7.22, 25.67], [4.27, 10.63, 43.39], [1.36, 0.17, 42.66], [2.29, 0.57, 41.54], [5.06, 1.76, 40.9], [2.43, 0.64, 38.44], [5.24, 1.82, 37.79], [0.74, 2.22, 36.64], [5.58, 11.17, 36.0], [2.93, 10.06, 33.55], [5.73, 11.24, 32.91], [1.24, 11.64, 31.76], [3.65, 1.13, 31.12], [1.01, 0.08, 28.78], [3.84, 1.28, 28.18], [4.73, 1.53, 27.01], [4.09, 10.54, 26.37], [2.23, 2.84, 43.39], [5.07, 4.06, 42.66], [0.62, 4.46, 41.54], [3.4, 5.65, 40.9], [0.77, 4.53, 38.44], [3.57, 5.71, 37.79], [4.45, 6.11, 36.64], [3.54, 3.39, 36.0], [0.88, 2.28, 33.55], [3.68, 3.46, 32.91], [4.57, 3.85, 31.76], [1.99, 5.03, 31.12], [4.76, 4.13, 28.06], [2.12, 5.2, 27.15], [3.04, 5.58, 26.03], [2.18, 2.54, 26.05]], "relaxed_positions_A": [[4.14, 2.93, 7.16], [2.71, 0.01, 7.01], [3.74, 0.66, 7.02], [4.55, 5.19, 7.04], [0.01, 0.0, 8.72], [1.45, 2.92, 8.86], [2.56, 3.42, 8.84], [0.33, 2.42, 8.85], [4.13, 2.92, 10.7], [2.69, 0.0, 10.64], [3.82, 0.48, 10.64], [4.44, 5.36, 10.65], [5.38, 0.0, 12.51], [1.44, 2.92, 12.51], [2.57, 3.4, 12.51], [0.31, 2.44, 12.51], [4.13, 2.92, 14.34], [2.69, 0.0, 14.34], [3.82, 0.48, 14.34], [4.44, 5.35, 14.34], [5.38, 0.0, 16.17], [1.44, 2.92, 16.17], [2.57, 3.4, 16.17], [0.31, 2.44, 16.17], [4.13, 2.92, 18.01], [2.69, 0.0, 18.01], [3.82, 0.48, 18.01], [4.44, 5.35, 18.01], [5.75, 11.66, 19.8], [1.42, 2.93, 19.78], [2.53, 3.44, 19.74], [0.3, 2.42, 19.83], [4.05, 2.94, 21.61], [3.01, 11.68, 21.65], [3.75, 0.5, 21.58], [4.44, 5.34, 21.74], [5.27, 0.05, 23.32], [1.2, 2.94, 23.16], [2.26, 3.54, 23.03], [0.16, 2.32, 23.38], [1.64, 8.76, 7.16], [0.21, 5.84, 7.01], [1.24, 6.5, 7.02], [2.05, 11.03, 7.04], [2.89, 5.84, 8.72], [4.32, 8.76, 8.86], [5.44, 9.26, 8.84], [3.21, 8.26, 8.85], [1.63, 8.76, 10.7], [0.19, 5.84, 10.64], [1.32, 6.32, 10.64], [1.94, 11.2, 10.65], [2.88, 5.84, 12.51], [4.32, 8.76, 12.51], [5.45, 9.24, 12.51], [3.19, 8.27, 12.51], [1.63, 8.76, 14.34], [5.57, 5.84, 14.34], [1.32, 6.32, 14.34], [1.94, 11.19, 14.34], [2.88, 5.84, 16.17], [4.32, 8.76, 16.17], [5.45, 9.24, 16.17], [3.19, 8.27, 16.17], [1.63, 8.76, 18.01], [5.57, 5.84, 18.01], [1.32, 6.32, 18.01], [1.94, 11.19, 18.01], [2.86, 5.86, 19.87], [4.3, 8.76, 19.86], [5.44, 9.23, 19.84], [3.16, 8.3, 19.89], [1.58, 8.74, 21.76], [5.57, 5.84, 21.76], [1.31, 6.35, 21.79], [1.89, 11.19, 21.72], [2.91, 5.71, 23.6], [4.17, 8.79, 23.41], [5.2, 9.46, 23.34], [3.16, 8.11, 23.54], [0.57, 6.67, 43.18], [3.41, 7.89, 42.45], [4.34, 8.29, 41.34], [1.74, 9.48, 40.69], [4.49, 8.36, 38.23], [1.91, 9.54, 37.59], [2.8, 9.94, 36.44], [1.88, 7.22, 35.8], [4.61, 6.11, 33.35], [2.03, 7.29, 32.71], [2.91, 7.69, 31.55], [0.33, 8.86, 30.91], [3.04, 7.55, 28.38], [0.4, 8.85, 27.96], [1.4, 9.4, 27.0], [0.52, 7.16, 25.59], [4.28, 10.56, 43.18], [1.37, 0.11, 42.45], [2.3, 0.5, 41.34], [5.07, 1.69, 40.69], [2.45, 0.58, 38.23], [5.25, 1.76, 37.59], [0.75, 2.15, 36.44], [5.59, 11.11, 35.8], [2.94, 10.0, 33.35], [5.74, 11.18, 32.71], [1.25, 11.58, 31.55], [3.66, 1.07, 30.91], [1.02, 0.02, 28.61], [3.9, 1.18, 27.93], [4.78, 1.42, 26.75], [4.04, 10.42, 26.29], [2.24, 2.78, 43.18], [5.08, 4.0, 42.45], [0.63, 4.4, 41.34], [3.41, 5.59, 40.69], [0.78, 4.47, 38.23], [3.58, 5.65, 37.59], [4.47, 6.05, 36.44], [3.55, 3.33, 35.8], [0.9, 2.22, 33.35], [3.7, 3.4, 32.71], [4.58, 3.79, 31.55], [2.0, 4.96, 30.91], [4.79, 4.02, 27.93], [2.12, 5.12, 27.04], [2.98, 5.49, 25.88], [2.22, 2.45, 25.93]], "largest_force_eV_per_A": 0.068}, "run_times": ["structure search with the learned potential PET-MAD and D3 (128 atoms): 493 s on 16 vCPUs (AMD EPYC).", "r²SCAN+rVV10 potentials and edges of a bulk crystal in our DFT code, 2 runs (4 atoms): 5 to 12 s each on 16 vCPUs (AMD EPYC).", "HSE06 band edges of a bulk crystal in our DFT code, 2 runs (4 atoms): 8 s each on 16 vCPUs (AMD EPYC, Intel Xeon).", "r²SCAN+rVV10 relaxation of a slab in our DFT code, 3 runs (48 to 128 atoms): 45 to 527 s each on 16 vCPUs (Intel Xeon).", "r²SCAN+rVV10 single point of a slab in our DFT code, 3 runs (48 to 128 atoms): 23 to 110 s each on 16 vCPUs (Intel Xeon)."]}